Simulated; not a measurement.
{"series": "Adsorption of InMe3 on the Cl-ended (100) faces of Si and Ge", "what_changes": "the share of Ge", "about": "These values are gathered from the members' own records, and the series may have further members that aren't given here. A pair of members is compared in the methods that have both. The methods disagree on it if two put it in opposite orders, each by more than any stated margin, and it's otherwise too close to tell if one is within that margin. Signs are counted likewise. A percentage is null where the mean size is within the margin. Agreement between methods doesn't show that they're right.", "quantities": [{"quantity": "adsorption energy, in eV", "methods_and_checks": ["Plane-wave PAW DFT, with one adsorbate in a periodic slab's cell. A learned potential proposed the poses, r²SCAN+rVV10 relaxed the best, and the other functionals took its lowest structure, which they relaxed again on metals and left as it was elsewhere, so another form may be lower in them. Each value is for the lowest structure found in which the adsorbate stays whole, counted from the clean slab and the free adsorbate, and is negative for binding. A member that reacted in every start, or in effect in its lowest structure, is missing. Reactions weren't searched for and no barrier was calculated, so a member with no remark on a lower product may be only metastable too. Members can also differ in their cell, as each one's coverage shows, and unlike surfaces in their slab's thickness and in how fully they're ended."], "members": [{"member": "Si(100)-(2×1), with one Cl on each dimer atom", "note": "0.8 per nm²; no bond to the surface; the search also met a lower product of a reaction, at -1.43 eV in r²SCAN+rVV10; its class is unchecked against measurements", "r²SCAN+rVV10": -0.42, "rev-vdW-DF2": -0.36, "RPBE-D3": -0.34, "HSE06-D3": -0.47, "ωB97M-V": -0.44}, {"member": "Ge(100)-(2×1), with one Cl on each dimer atom", "note": "0.8 per nm²; In partly bonded to the surface's Cl at 3.06 Å; the search also met a lower product of a reaction, at -1.91 eV in r²SCAN+rVV10; its class is unchecked against measurements", "r²SCAN+rVV10": -0.43, "rev-vdW-DF2": -0.35, "RPBE-D3": -0.33, "HSE06-D3": -0.47, "ωB97M-V": -0.43}], "agreement": {"margin": 0.05, "all methods": {"on_each_member's_sign": {"agree": 2, "disagree": 0}, "on_each_pair's_order": {"agree": 0, "disagree": 0, "too_close_to_tell": 1}}, "rev-vdW-DF2 against r²SCAN+rVV10": {"on_each_member's_sign": {"agree": 2, "disagree": 0}, "on_each_pair's_order": {"agree": 0, "disagree": 0, "too_close_to_tell": 1}, "mean_difference": 0.07, "mean_absolute_difference_as_percent_of_the_mean_size": 16.5, "mean_absolute_difference_in_changes_between_members_as_percent_of_their_mean_size": null}, "RPBE-D3 against r²SCAN+rVV10": {"on_each_member's_sign": {"agree": 2, "disagree": 0}, "on_each_pair's_order": {"agree": 0, "disagree": 0, "too_close_to_tell": 1}, "mean_difference": 0.09, "mean_absolute_difference_as_percent_of_the_mean_size": 21.2, "mean_absolute_difference_in_changes_between_members_as_percent_of_their_mean_size": null}, "HSE06-D3 against r²SCAN+rVV10": {"on_each_member's_sign": {"agree": 2, "disagree": 0}, "on_each_pair's_order": {"agree": 0, "disagree": 0, "too_close_to_tell": 1}, "mean_difference": -0.045, "mean_absolute_difference_as_percent_of_the_mean_size": 10.6, "mean_absolute_difference_in_changes_between_members_as_percent_of_their_mean_size": null}, "ωB97M-V against r²SCAN+rVV10": {"on_each_member's_sign": {"agree": 2, "disagree": 0}, "on_each_pair's_order": {"agree": 0, "disagree": 0, "too_close_to_tell": 1}, "mean_difference": -0.01, "mean_absolute_difference_as_percent_of_the_mean_size": 2.4, "mean_absolute_difference_in_changes_between_members_as_percent_of_their_mean_size": null}}}]}